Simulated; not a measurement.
{"material": "Pnma NiGe(001) on Fm-3m HoN(100)", "family": "metals on semiconductors and insulators", "design": {"substrate": "HoN", "film": "NiGe", "fit": 1}, "method": "One abrupt interface between two stoichiometric slabs in vacuum, at 0 K, with the film strained to the substrate. Indices are on the axes of each space group's standard setting. Each crystal was relaxed beforehand in r²SCAN+rVV10 in VASP. The learned potential PET-MAD ranked its faces and endings, and with D3 chose the arrangement, and but for magnetic metals and some other magnets set the film's thinning and inner displacements and each slab's far face, which DFT holds as they are. r²SCAN+rVV10 in our DFT code (PAW, 480 eV, dipole correction) relaxed up to 6 Å on each side of the interface, and the same atoms of each slab alone, for up to three pairs of endings. The values are those of the pair with the highest work of separation less the cost of its two cuts, which is the potential's less what the bare slabs gain in DFT. Band edges are those of the unstrained bulk crystals in HSE06, plus any spin–orbit shift from r²SCAN in VASP, lined up by the atoms' potentials in each slab's middle, and followed to the interface along any field there.", "check_against_measurements": {"summary": "The barriers were compared with published measurements on 249 pairs, whatever face was measured and with a pair's two barriers related by its measured gap, and were 0.45 eV off for electrons and 0.53 for holes (root mean square), with the largest misses on wide gaps. Their differences between two substrates under one metal beat predicting none, though for electrons only narrowly without the gaps of over 5 eV, but those between two metals on one substrate didn't: they were 0.44 eV off against 0.38, though 70% of those measured at 0.2 eV or more had the right sign. The works were compared with those of 62 pairs, mostly from liquid drops on ceramics or glass and then raised by 28% (the median by which the solid metals' calculated surface energies exceed their liquids' measured surface tensions), and were 0.76 J/m² too high on average, most of all on nitrides, SiC and diamond, and their differences were worse than predicting none (1.04 against 0.54 J/m²). The dipole is unchecked. Where two metals' barriers were calculated to differ by 0.65 eV or more, the measured difference was typically a third of that, so a ranking of metals is the calculation's, and may not hold in real contacts. The 25 electron barriers that were calculated at 0.6 eV or less, with 1.5 eV or more for holes, were 0.5 eV too low on average. About a fifth of the library was added after this comparison: most of its magnets, ordered alloys and semimetals, every crystal of over 24 atoms, and those with Pr, Nd or a noble gas. Eleven electron barriers with those metals, seven of them Cr's, were then 0.77 eV off, or 0.43 without Cr on BN, which was 2.2 eV too low. Three more were stopped unfinished.", "properties": {"electron barrier": {"bar": "missed, with an error in a change of substrate of 0.63 eV, against a bar of 0.40 and 1.31 for predicting no change", "least_change_taken_as_resolved": "0.65 eV"}, "hole barrier": {"bar": "missed, with an error in a change of substrate of 0.80 eV, against a bar of 0.40 and 1.71 for predicting no change", "least_change_taken_as_resolved": "0.8 eV"}}, "failed": {"a barrier's change between two metals on one substrate": "an error of 0.44 eV, against a bar of 0.40 and 0.38 for predicting no change", "work of separation": "an error in a change of 1.04 J/m², against a bar of 0.45 and 0.54 for predicting no change"}}, "known_limit": "Against measurements of liquid metals on crystals with a gap, this method's works of separation did worse than predicting no change. They are those of ideal, clean faces, and can be many times the measured ones, above all on diamond, SiC and nitrides. Where our DFT code holds a lanthanide's 4f shell in the core, it uses pslibrary's PAW files with an added f projector. That projector was set by agreement with VASP, so a repeat in VASP isn't wholly independent.", "warnings": ["The 4f electrons of Ho are held in the core, as for a trivalent atom, by pslibrary's PAW files with an added f projector that was set by agreement with VASP.", "Nothing tests how far the two crystals would react in time, or whether this interface could be grown. Other faces, endings or oxygen contents can give very different values."], "caution": "Some of these results are doubtful; see the notes after them.", "substrate": {"formula": "HoN", "space_group": "Fm-3m", "lattice_lengths_A": [4.844, 4.844, 4.844], "face": "(100)", "cells_in_the_ending": 1, "outer_planes_before_relaxing": "HoN, HoN at 2.4 Å", "on_the_relaxed_bare_face": "each element's outermost atom lies at a depth of 0.0 Å for Ho and 0.0 Å for N", "hse06_gap_eV": 0.83, "r2scan_rvv10_gap_without_spin_orbit_coupling_eV": 0.37, "spin_orbit_coupling_included": true, "bare_ionisation_energy_eV": 3.91, "bare_electron_affinity_eV": 3.08}, "film": {"formula": "NiGe", "space_group": "Pnma", "lattice_lengths_A": [5.315, 3.426, 5.777], "face": "(001)", "cells_in_the_ending": 1, "outer_planes_before_relaxing": "Ge, Ni at 0.6 Å, Ni at 1.3 Å, Ge at 1.9 Å", "on_the_relaxed_bare_face": "each element's outermost atom lies at a depth of 0.0 Å for Ge and 0.7 Å for Ni", "note": "The lattice lengths are the unstrained crystal's, and the bare levels the strained film's.", "bare_work_function_eV": 4.66}, "fit": "2 cells of NiGe(001) on 3 of HoN(100), with [010] along [011], in 35.2 Å² and 92 atoms; the film is strained by +0.0% and −3.3% in the plane and +2.4% along its normal", "values": {"electron_barrier_eV": -0.3, "hole_barrier_eV": 1.13, "work_of_separation_J_per_m2": 1.76, "shortest_distance_across_A": 1.97, "interface_dipole_eV": 1.88}, "standard_errors": {"electron_barrier_eV": 0.3, "hole_barrier_eV": 0.3, "interface_dipole_eV": 0.3}, "definitions": {"electron_barrier_eV": "The substrate's conduction edge less the Fermi level.", "hole_barrier_eV": "The Fermi level less the substrate's valence edge.", "work_of_separation_J_per_m2": "The energy to part the interface into two relaxed slabs, with the film still strained.", "shortest_distance_across_A": "The shortest distance between an atom of the substrate and one of the film.", "interface_dipole_eV": "How far joining raises the film's levels against the substrate's, from where a common vacuum level puts them.", "standard_errors": "Rough allowances for tied endings, a field in a slab, charge in r²SCAN's bands or a semimetal's gap on the k-mesh. They aren't statistical, and leave out the method's own error."}, "search": ["the learned potential PET-MAD, with D3's dispersion, relaxed 32 placings, and has a work of separation of 1.83 J/m² for this one", "HoN ends, before relaxing and in one cell of its face, in HoN, HoN at 2.4 Å", "NiGe ends, before relaxing and in one cell of its face, in Ge, Ni at 0.6 Å, Ni at 1.3 Å, Ge at 1.9 Å", "the potential has no spin, and was given Y in place of Ho"], "other_endings": [], "bonding": "shortest distance across 1.97 Å (Ge–N, the film's atom first); contacts within 1.17 times their covalent radii and 0.7 Å of both atoms' shortest: Ge–N 5.7 per nm² at 1.97–2.02 Å, Ni–Ho 11.4 per nm² at 2.92–3.60 Å", "structure": {"cell_A": [[3.425, 0.0, 0.0], [0.0, 10.276, 0.0], [0.0, 0.0, 48.0]], "symbols": "Ho N Ho N Ho N Ho N Ho N Ho N Ho N Ho N Ho N Ho N Ho N Ho N Ho N Ho N Ho N Ho N Ho N Ho N Ho N Ho N Ho N Ho N Ho N Ho N Ho N Ho N Ho N Ho N Ho N Ho N Ge Ni Ni Ge Ge Ni Ni Ge Ge Ni Ni Ge Ge Ni Ni Ge Ge Ni Ni Ge Ge Ni Ni Ge Ge Ni Ni Ge Ge Ni Ni Ge", "substrate_atoms": 60, "positions_from_the_learned_potential_A": [[1.71, 1.71, 6.67], [3.42, 3.42, 6.71], [0.0, 10.28, 9.07], [1.71, 1.71, 9.05], [1.71, 1.71, 11.54], [0.0, 0.0, 11.54], [0.0, 0.0, 13.96], [1.71, 1.71, 13.96], [1.71, 1.71, 16.38], [-0.0, 3.43, 16.38], [0.0, 0.0, 18.8], [1.71, 1.71, 18.8], [1.71, 1.71, 21.22], [0.0, 0.0, 21.22], [0.0, 0.0, 23.65], [1.71, 1.71, 23.65], [1.71, 1.7, 26.03], [3.42, 10.25, 26.11], [0.0, 0.13, 28.52], [1.71, 1.72, 28.29], [1.71, 5.14, 6.67], [3.42, 6.85, 6.71], [0.0, 3.43, 9.07], [1.71, 5.14, 9.05], [1.71, 5.14, 11.54], [-0.0, 3.43, 11.54], [-0.0, 3.43, 13.96], [1.71, 5.14, 13.96], [1.71, 5.14, 16.38], [-0.0, 6.85, 16.38], [-0.0, 3.43, 18.8], [1.71, 5.14, 18.8], [1.71, 5.14, 21.22], [-0.0, 3.43, 21.22], [-0.0, 3.43, 23.65], [1.71, 5.14, 23.65], [1.71, 5.15, 26.13], [3.42, 3.47, 26.11], [0.0, 3.31, 28.44], [1.71, 5.11, 28.66], [1.71, 8.56, 6.67], [3.42, 10.27, 6.71], [0.0, 6.85, 9.07], [1.71, 8.56, 9.05], [1.71, 8.56, 11.54], [-0.0, 6.85, 11.54], [-0.0, 6.85, 13.96], [1.71, 8.56, 13.96], [1.71, 8.56, 16.38], [-0.0, 10.28, 16.38], [-0.0, 6.85, 18.8], [1.71, 8.56, 18.8], [1.71, 8.56, 21.22], [-0.0, 6.85, 21.22], [-0.0, 6.85, 23.65], [1.71, 8.56, 23.65], [1.71, 8.56, 26.16], [3.42, 6.84, 26.27], [0.0, 6.83, 28.72], [1.71, 8.61, 28.56], [0.0, 6.29, 41.33], [1.71, 7.75, 40.72], [1.71, 5.22, 40.18], [3.43, 3.71, 39.58], [1.71, 6.82, 38.5], [3.42, 5.29, 37.85], [3.42, 2.73, 37.26], [1.71, 4.27, 36.56], [3.42, 6.29, 35.58], [1.71, 7.82, 34.89], [1.71, 5.21, 34.34], [3.42, 3.7, 33.59], [1.71, 6.78, 32.67], [3.42, 5.33, 31.92], [3.42, 2.84, 31.36], [1.71, 4.49, 30.59], [0.0, 1.15, 41.33], [1.71, 2.61, 40.72], [1.71, 0.08, 40.18], [3.43, 8.85, 39.58], [1.71, 1.68, 38.5], [3.42, 0.15, 37.85], [3.42, 7.87, 37.26], [1.71, 9.41, 36.56], [3.42, 1.15, 35.57], [1.71, 2.65, 34.84], [1.71, 0.14, 34.29], [3.42, 8.94, 33.61], [1.71, 1.59, 32.41], [3.42, 0.08, 31.63], [3.42, 7.83, 31.53], [1.71, 8.96, 30.51]], "relaxed_positions_A": [[1.71, 1.71, 6.67], [3.42, 3.42, 6.71], [0.0, 10.28, 9.07], [1.71, 1.71, 9.05], [1.71, 1.71, 11.54], [0.0, 0.0, 11.54], [0.0, 0.0, 13.96], [1.71, 1.71, 13.96], [1.71, 1.71, 16.38], [0.0, 3.43, 16.38], [0.0, 0.0, 18.8], [1.71, 1.71, 18.8], [1.71, 1.71, 21.22], [0.0, 0.0, 21.22], [0.0, 0.0, 23.65], [1.71, 1.71, 23.65], [1.71, 1.7, 25.99], [3.42, 10.26, 26.07], [-0.0, 0.14, 28.45], [1.71, 1.73, 28.24], [1.71, 5.14, 6.67], [3.42, 6.85, 6.71], [0.0, 3.43, 9.07], [1.71, 5.14, 9.05], [1.71, 5.14, 11.54], [0.0, 3.43, 11.54], [0.0, 3.43, 13.96], [1.71, 5.14, 13.96], [1.71, 5.14, 16.38], [0.0, 6.85, 16.38], [0.0, 3.43, 18.8], [1.71, 5.14, 18.8], [1.71, 5.14, 21.22], [0.0, 3.43, 21.22], [0.0, 3.43, 23.65], [1.71, 5.14, 23.65], [1.71, 5.15, 26.09], [3.42, 3.46, 26.07], [-0.0, 3.3, 28.4], [1.71, 5.13, 28.59], [1.71, 8.56, 6.67], [3.42, 10.27, 6.71], [0.0, 6.85, 9.07], [1.71, 8.56, 9.05], [1.71, 8.56, 11.54], [0.0, 6.85, 11.54], [0.0, 6.85, 13.96], [1.71, 8.56, 13.96], [1.71, 8.56, 16.38], [0.0, 10.28, 16.38], [0.0, 6.85, 18.8], [1.71, 8.56, 18.8], [1.71, 8.56, 21.22], [0.0, 6.85, 21.22], [0.0, 6.85, 23.65], [1.71, 8.56, 23.65], [1.71, 8.57, 26.11], [3.42, 6.84, 26.2], [-0.0, 6.84, 28.63], [1.71, 8.63, 28.46], [0.0, 6.27, 41.26], [1.71, 7.73, 40.65], [1.71, 5.21, 40.12], [3.43, 3.7, 39.52], [1.71, 6.8, 38.44], [3.42, 5.28, 37.79], [3.42, 2.72, 37.2], [1.71, 4.26, 36.5], [3.42, 6.25, 35.52], [1.71, 7.81, 34.87], [1.71, 5.18, 34.24], [3.42, 3.62, 33.53], [1.71, 6.81, 32.63], [3.42, 5.3, 31.89], [3.42, 2.84, 31.28], [1.71, 4.53, 30.52], [0.0, 1.14, 41.26], [1.71, 2.6, 40.65], [1.71, 0.07, 40.12], [3.43, 8.83, 39.52], [1.71, 1.67, 38.44], [3.42, 0.14, 37.79], [3.42, 7.86, 37.2], [1.71, 9.39, 36.5], [3.42, 1.12, 35.51], [1.71, 2.64, 34.82], [1.71, 0.13, 34.2], [3.42, 8.89, 33.53], [1.71, 1.56, 32.31], [3.42, 0.03, 31.53], [3.42, 7.77, 31.43], [1.71, 8.93, 30.41]], "largest_force_eV_per_A": 0.032}, "notes_on_the_results": {"warnings": ["The Fermi level has reached r²SCAN's own conduction band, whose carriers hold it back, so the barriers are less sure. The edges are read just behind the relaxed atoms.", "A negative barrier's size isn't reliable, since the edges were corrected after the charge had settled, and the k-mesh misses the band's extremum. It means that there is little or no barrier, and that the other is about the gap."]}, "run_times": ["structure search with the learned potential PET-MAD and D3 (92 atoms): 158 s on 16 vCPUs (AMD EPYC).", "r²SCAN+rVV10 potentials and edges of a bulk crystal in our DFT code (2 atoms): 5 s on 16 vCPUs (AMD EPYC).", "HSE06 band edges of a bulk crystal in our DFT code (2 atoms): 7 s on 16 vCPUs (AMD EPYC).", "r²SCAN+rVV10 relaxation of a slab in our DFT code, 3 runs (32 to 92 atoms): 43 to 227 s each on 16 vCPUs (AMD EPYC).", "r²SCAN+rVV10 single point of a slab in our DFT code, 3 runs (32 to 92 atoms): 44 to 616 s each on 16 vCPUs (AMD EPYC)."]}